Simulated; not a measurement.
{"series": "Ordered monolayers: R–SO₃H → RSO₃* + ½ H₂; bare Cu(111); 5.21 molecules per nm²", "what_changes": "the tail", "about": "These values are gathered from the members' own records, and the series may have further members that aren't given here. A pair of members is compared in the methods that have both. The methods disagree on it if two put it in opposite orders, each by more than any stated margin, and it's otherwise too close to tell if one is within that margin. Signs are counted likewise. A percentage is null where the mean size is within the margin. Agreement between methods doesn't show that they're right.", "quantities": [{"quantity": "the energy of the equation, per molecule, in eV", "methods_and_checks": ["Plane-wave PAW DFT in VASP 6.6.1, at 0 K with no vibrations. rev-vdW-DF2 relaxed the structures, and r²SCAN+rVV10, optB88-vdW and BEEF-vdW are single points on those. These calculations missed our marks against measured monolayers, as their changes of work function are off by 69 to 87%, mostly too negative, and their energies are unchecked. A second, harder search of 55 random layers found a packing over 0.1 eV lower for 3 of them, by up to 0.3 eV (16%). It moved their changes of work function, which depend strongly on the packing, by about 0.14 eV (12%) on average, and by up to 1.6 eV."], "members": [{"member": "R = butyl", "rev-vdW-DF2": -1.15, "r²SCAN+rVV10": -1.48, "optB88-vdW": -1.44, "BEEF-vdW": -0.66}, {"member": "R = phenyl", "note": "This layer is overcrowded: in rev-vdW-DF2 that of 4.55 per nm², at -1.25 eV a molecule, is lower even per area.", "rev-vdW-DF2": -0.73, "r²SCAN+rVV10": -1.14, "optB88-vdW": -0.99, "BEEF-vdW": -0.03}, {"member": "R = dodecyl", "rev-vdW-DF2": -1.84, "r²SCAN+rVV10": -2.19, "optB88-vdW": -2.41, "BEEF-vdW": -1.13}, {"member": "R = octadecyl", "rev-vdW-DF2": -2.36, "r²SCAN+rVV10": -2.72, "optB88-vdW": -3.15, "BEEF-vdW": -1.47}], "agreement": {"margin": 0.1, "all methods": {"on_each_member's_sign": {"agree": 3, "disagree": 0, "too_close_to_tell": 1}, "on_each_pair's_order": {"agree": 6, "disagree": 0}}, "r²SCAN+rVV10 against rev-vdW-DF2": {"on_each_member's_sign": {"agree": 4, "disagree": 0}, "on_each_pair's_order": {"agree": 6, "disagree": 0}, "mean_difference": -0.363, "mean_absolute_difference_as_percent_of_the_mean_size": 23.8, "mean_absolute_difference_in_changes_between_members_as_percent_of_their_mean_size": 4.5}, "optB88-vdW against rev-vdW-DF2": {"on_each_member's_sign": {"agree": 4, "disagree": 0}, "on_each_pair's_order": {"agree": 6, "disagree": 0}, "mean_difference": -0.478, "mean_absolute_difference_as_percent_of_the_mean_size": 31.4, "mean_absolute_difference_in_changes_between_members_as_percent_of_their_mean_size": 33.5}, "BEEF-vdW against rev-vdW-DF2": {"on_each_member's_sign": {"agree": 3, "disagree": 0, "too_close_to_tell": 1}, "on_each_pair's_order": {"agree": 6, "disagree": 0}, "mean_difference": 0.698, "mean_absolute_difference_as_percent_of_the_mean_size": 45.9, "mean_absolute_difference_in_changes_between_members_as_percent_of_their_mean_size": 21.7}}}, {"quantity": "the change of work function, in eV"}]}